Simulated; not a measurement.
{"formula": "Fr2ZnF4", "space_group": "I4/mmm", "property": "Bader charges", "method": {"name": "r²SCAN, with Bader's analysis of the density", "program": "our DFT code", "known_error": "In our tests on over 100 crystals, our DFT code's and VASP's mean charges of an element differed by 0.01 e in the median, and by about 0.3 e at most, in perchlorates, where our DFT code's match a calculation with all the electrons."}, "notes": ["A Bader charge is not an oxidation state: in a salt it's usually smaller, and in an alloy it also counts how the atoms share the space.", "Our own script averages the atoms' charges, and gives any maximum of the density on a bond between two like atoms of a non-metal or metalloid to those atoms.", "The values leave out spin–orbit coupling.", "The remaining notes are on the crystal's structure and ground state.", "Rough estimates, from structures that learned potentials relaxed, put some other structures of this formula higher, and DFT didn't calculate them.", "Nearly all the compounds of Fr from which the hull is built are copies of like elements' compounds, so a missing competing phase is likelier than usual.", "The gap of a halide in r²SCAN is typically 25 to 35% too narrow, by our tests."], "values": {"mean_charges_e": {"Fr": 0.92, "Zn": 1.49, "F": -0.83}, "mean_basin_volumes_Å3": {"Fr": 36.9, "Zn": 9.0, "F": 14.3}}, "structure": {"cell": {"a": 4.323, "c": 14.956}, "sites": [["Fr", "4e", 0, 0, 0.3526], ["Zn", "2a", 0, 0, 0], ["F", "4c", 0, 0.5, 0], ["F", "4e", 0, 0, 0.1306]], "relaxed_in": "r²SCAN", "starting_structure": "a guess, made by putting other elements into another crystal's structure, with its cell estimated from like compounds, by learned potentials and a fit to DFT's volumes"}, "ground_state": {"method": "r²SCAN", "program": "our DFT code", "energy_above_hull_meV_per_atom": 0, "magnetic_order": "none"}, "run_times": {"this_property": ["Our DFT code, r²SCAN single point with Bader charges (7 atoms, 288 k-points): 8 s on 4 vCPUs (AMD EPYC)."]}}